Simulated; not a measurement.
{"series": "Pairs of Si on a site of Hf with a defect on a site of O in zircon-type HfSiO4, at the charge 0", "what_changes": "the partner", "about": "These values are gathered from the members' own records, and the series may have further members that aren't given here. A pair of members is compared in the methods that have both. The methods disagree on it if two put it in opposite orders, each by more than any stated margin, and it's otherwise too close to tell if one is within that margin. Signs are counted likewise. A percentage is null where the mean size is within the margin. Agreement between methods doesn't show that they're right.", "quantities": [{"quantity": "the relaxation volume, in Å³", "methods_and_checks": ["Plane-wave PAW DFT, from supercells' stresses, with each method on its own lattice. Against measurements, and as a share of their mean size, HSE06 missed the volumes of 12 dopants in Si, Ge, GaAs and diamond by 20% on average, the pressure shifts of 16 levels in Si, Ge, GaAs and InP by 19%, and the traceless dipoles of 6 defects in Si and diamond by 26%, with every clear sign right. Most of those levels' shifts are largely the band's own. No other host was checked, and so no oxide or nitride."], "members": [{"member": "F on a site of O", "HSE06": 2.5, "DD-r²SCAN": 2.1, "r²SCAN": 2.1}, {"member": "N on a site of O", "HSE06": -10.1, "DD-r²SCAN": -10.3, "r²SCAN": -10.0}, {"member": "a vacancy of O", "HSE06": -8.3, "DD-r²SCAN": -8.5, "r²SCAN": -8.4}], "agreement": {"margin": 0.7, "all methods": {"on_each_member's_sign": {"agree": 3, "disagree": 0}, "on_each_pair's_order": {"agree": 3, "disagree": 0}}, "DD-r²SCAN against HSE06": {"on_each_member's_sign": {"agree": 3, "disagree": 0}, "on_each_pair's_order": {"agree": 3, "disagree": 0}, "mean_difference": -0.267, "mean_absolute_difference_as_percent_of_the_mean_size": 3.8, "mean_absolute_difference_in_changes_between_members_as_percent_of_their_mean_size": 1.6}, "r²SCAN against HSE06": {"on_each_member's_sign": {"agree": 3, "disagree": 0}, "on_each_pair's_order": {"agree": 3, "disagree": 0}, "mean_difference": -0.133, "mean_absolute_difference_as_percent_of_the_mean_size": 2.9, "mean_absolute_difference_in_changes_between_members_as_percent_of_their_mean_size": 4.0}}}]}